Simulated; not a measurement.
{"series": "Adsorption of compounds of Ru on hydroxylated rutile SnO₂(110), with 4.7 terminal OH and 4.7 bridging OH per nm²", "what_changes": "the ligands", "about": "These values are gathered from the members' own records, and the series may have further members that aren't given here. A pair of members is compared in the methods that have both. The methods disagree on it if two put it in opposite orders, each by more than any stated margin, and it's otherwise too close to tell if one is within that margin. Signs are counted likewise. A percentage is null where the mean size is within the margin. Agreement between methods doesn't show that they're right.", "quantities": [{"quantity": "adsorption energy, in eV", "methods_and_checks": ["Plane-wave PAW DFT, with one adsorbate in a periodic slab's cell. A learned potential proposed the poses, r²SCAN+rVV10 relaxed the best, and the other functionals took its lowest structure, which they relaxed again on metals and left as it was elsewhere, so another form may be lower in them. Each value is for the lowest structure found in which the adsorbate stays whole, counted from the clean slab and the free adsorbate, and is negative for binding. A member that reacted in every start, or in effect in its lowest structure, is missing. Reactions weren't searched for and no barrier was calculated, so a member with no remark on a lower product may be only metastable too. Members can also differ in their cell, as each one's coverage shows, and unlike surfaces in their slab's thickness and in how fully they're ended."], "members": [{"member": "RuO4", "note": "0.8 per nm²; hydrogen-bonded; its class is unchecked against measurements", "r²SCAN+rVV10": -0.49, "rev-vdW-DF2": -0.34, "RPBE-D3": -0.44, "HSE06-D3": -0.52, "ωB97M-V": -0.44}, {"member": "RuCp2", "note": "0.8 per nm²; no bond to the surface; its class is unchecked against measurements; its own record has a doubt", "r²SCAN+rVV10": -0.68, "rev-vdW-DF2": -0.6, "RPBE-D3": -0.66, "HSE06-D3": -0.69}, {"member": "Ru(EtCp)2", "note": "0.8 per nm²; no bond to the surface; its class is unchecked against measurements; its own record has a doubt", "r²SCAN+rVV10": -0.85, "rev-vdW-DF2": -0.75, "RPBE-D3": -0.82, "HSE06-D3": -0.88}], "agreement": {"margin": 0.05, "all methods": {"on_each_member's_sign": {"agree": 3, "disagree": 0}, "on_each_pair's_order": {"agree": 3, "disagree": 0}}, "rev-vdW-DF2 against r²SCAN+rVV10": {"on_each_member's_sign": {"agree": 3, "disagree": 0}, "on_each_pair's_order": {"agree": 3, "disagree": 0}, "mean_difference": 0.11, "mean_absolute_difference_as_percent_of_the_mean_size": 16.3, "mean_absolute_difference_in_changes_between_members_as_percent_of_their_mean_size": 19.4}, "RPBE-D3 against r²SCAN+rVV10": {"on_each_member's_sign": {"agree": 3, "disagree": 0}, "on_each_pair's_order": {"agree": 3, "disagree": 0}, "mean_difference": 0.0333, "mean_absolute_difference_as_percent_of_the_mean_size": 5.0, "mean_absolute_difference_in_changes_between_members_as_percent_of_their_mean_size": 8.3}, "HSE06-D3 against r²SCAN+rVV10": {"on_each_member's_sign": {"agree": 3, "disagree": 0}, "on_each_pair's_order": {"agree": 3, "disagree": 0}, "mean_difference": -0.0233, "mean_absolute_difference_as_percent_of_the_mean_size": 3.5, "mean_absolute_difference_in_changes_between_members_as_percent_of_their_mean_size": 5.6}}}]}